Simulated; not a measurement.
{"reaction": "TaH2Cl3 + H2 → TaH3Cl2 + HCl", "what": "Hydrogenolysis in the gas: one H of H2 takes the place of Cl on Ta, and that leaves with the other.", "about": "One reaction of two uncharged molecules in the gas. The first is a precursor for atomic layer or chemical vapour deposition, a fragment of one or the product of its earlier exchanges, and the other a co-reactant, etchant, by-product or radical that it may meet. Such reactions run where doses overlap, and are only analogues of those on a surface. The reaction was listed by rule, so the same pair may react faster in another way, and its molecules may never have been made. Each is taken as a monomer, though some, such as BH3 and many of Al's, dimerise. Formulas show which atoms are joined, and no multiple bonds.", "method": {"program": "PySCF 2.15.1, in Gaussian basis sets with density fitting. Elements beyond Kr have scalar-relativistic core potentials, and lighter ones no relativity.", "search": "The learned potential OrbMol-v2 searched each molecule's shapes, conformers and spins. It sought the path from random guesses with the bonds half made, and by drawing the free molecules together, and followed each saddle down on both sides. Isomers of one complex are taken to interconvert freely.", "structures": "The lowest few forms of each molecule and the lowest path's saddles were relaxed in ωB97X-D3(BJ), in def2-TZVP with def2-SVP on C and H. So were that path's intermediates, and the reactants' complex and the deepest one where the potential binds them by over 34 kJ/mol, in one whole spin. That functional also gave the harmonic vibrations (by finite differences), the dipoles, the Mayer bond orders and the Hirshfeld charges, whose free atoms are spherical, spin-restricted Hartree–Fock ones.", "energies": "Single points on those structures in def2-TZVPD, with no counterpoise correction. ωB97M-V is the main method, and each molecule has the spin that is lowest in it. Open shells are unrestricted, and so is a singlet saddle, pair's complex or molecule with a partly filled d shell, where ωB97X-D3(BJ) finds that lower. Those states were tested for stability only in that functional, from which the others start. The d⁰ molecules of Cr, Ru and Os were tested too, unless a doubt says otherwise, but are taken as open shells only where all four functionals prefer that by 8 kJ/mol or more, since exact exchange favours it. Other singlet molecules are restricted and untested. r²SCAN has no exact exchange, and usually puts barriers too low. Spin–orbit coupling is left out, but for the levels of free O, OH and halogen atoms, which are from separate first-order PBE0 runs in our DFT code.", "CCSD(T)": "On restricted Hartree–Fock orbitals with a frozen core, in def2-TZVPP, plus MP2's change on going to def2-QZVPP. It isn't extrapolated to a complete basis. Transition metals' outer s and p shells, and the d shells of Ga to Br and In to I, are correlated in these valence bases with no counterpoise correction, which overbinds their saddles and complexes (by up to 26 kJ/mol, or 39%, in a few tests in MP2).", "thermal_terms": "Ideal gases at 1 bar, of rigid rotors with unscaled harmonic vibrations, each in one conformer. The entropy of modes under about 100 cm⁻¹ is damped by Grimme's formula. All the methods share these terms.", "rates": "Transition-state theory from the free reactants over each saddle, with Eckart's tunnelling. That is in series with their meeting, as hard spheres 5 Å across, and with the products' parting, by detailed balance with such a meeting (or for a single product, with its falling apart at kT/h). They're forward rates, in the limit of high pressure, with any complex in a steady state. An error of 10 kJ/mol changes one eightfold at 300 °C. The shared entropies' error can be tenfold too, and isn't in the spread."}, "known_errors": ["Against measurements on small molecules, ωB97M-V missed three of our five marks. Its reaction enthalpies are off by 7 kJ/mol on average (8%) in 27 cases with no transition metal, which passed, and by 20 (24%) in 14 with one, which missed. Its 16 rates of abstraction are off threefold on average, which passed. Its 12 other rates are off twentyfold, and their changes between like cases by 106%, which missed. The worst are its only two of transition metals: Ti(NMe2)4 with NH3 is ten million times too slow, for no known reason, and Fe(CO)4 with H2, which changes spin, 20,000 times too fast. Its 20 activation energies are off by 7 kJ/mol (42%), which missed. In that order CCSD(T), which lacks that Ti case, is off by 6%, 16%, elevenfold, eightfold and 21%. Four more cases have no calculated rate. Nearly all the rates are of silanes and germanes, and none is of Mo, W, Ru, Rh or Ir, nor of an exchange between centres, a silylation, an addition to an oxo or a transfer of O.", "In 47 random cases with a rate, most of them small, a separate search from other random starts gave one over ten times higher in 1 (2%), by 300,000 times, and over ten times lower in 2.", "DFT refines only the potential's lowest saddle for a stage, unless that fails. "], "molecules": {"TaH2Cl3": {"spin": "singlet", "reacting_bonds": ["Ta–Cl 2.28 Å, order 1.21"], "charges_e": ["Ta +0.57"], "dipole_D": 0.38, "symmetry_number": 2}, "H2": {"spin": "singlet", "reacting_bonds": ["H–H 0.76 Å, order 1.00"], "dipole_D": 0.0, "symmetry_number": 2}, "TaH3Cl2": {"spin": "singlet", "reacting_bonds": ["Ta–H 1.73 Å, order 0.95"], "charges_e": ["Ta +0.52"], "dipole_D": 1.25, "symmetry_number": 2}, "HCl": {"spin": "singlet", "reacting_bonds": ["H–Cl 1.28 Å, order 0.99"], "dipole_D": 1.26, "symmetry_number": 1}}, "reaction_enthalpy_at_298_K_kJ_mol": {"ωB97M-V": 132.2, "PW6B95-D3(BJ)": 144.9, "PBE0-D3(BJ)": 138.2, "r²SCAN-D4": 153.2, "CCSD(T)": 134.3, "range": "21.0 kJ/mol, 15% of their mean size", "signs": "agree"}, "of_which_zero_point_kJ_mol": 3.6, "reaction_entropy_at_298_K_J_mol_K": 32.0, "ωB97M-V_reaction_free_energy_at_1_bar_kJ_mol": {"100 °C": 120.1, "200 °C": 116.8, "300 °C": 113.7, "400 °C": 110.7}, "paths": [{"whole_spin": "singlet", "tries": 192, "path": "The lowest found. A lower one may exist.", "stages": [{"saddle_between": "the reactants' complex and the products' complex, by descents in DFT", "imaginary_mode_cm-1": "298i", "enthalpy_over_the_free_reactants_at_298_K_kJ_mol": {"ωB97M-V": 124.7, "PW6B95-D3(BJ)": 133.6, "PBE0-D3(BJ)": 125.5, "r²SCAN-D4": 137.0, "CCSD(T)": 126.2, "range": "12.3 kJ/mol, 10% of their mean size", "signs": "agree"}, "of_which_zero_point_kJ_mol": 8.1, "entropy_at_298_K_J_mol_K": -104.3, "parting": ["Ta–Cl 2.80 Å, order 0.34", "H–H 1.56 Å, order 0.06"], "forming": ["Ta–H 1.78 Å, order 0.87", "H–Cl 1.32 Å, order 0.85"], "charge_on_the_first_reactants_atoms_e": -0.02, "structure_Å": "Ta 0.00 0.00 0.00; Cl 1.38 0.61 -1.66; Cl -1.51 -1.22 2.02; Cl -1.32 1.76 0.68; H 1.15 -0.32 1.27; H -1.02 -1.13 -0.85; H -0.63 -1.98 1.41; H 0.39 -1.71 0.26"}]}], "rates": {"°C": [100, 200, 300, 400], "log10_rate_constant_cm3_per_molecule_and_s": {"ωB97M-V": [-29.3, -25.5, -23.0, -21.2], "PW6B95-D3(BJ)": [-30.6, -26.5, -23.8, -21.9], "PBE0-D3(BJ)": [-29.5, -25.6, -23.1, -21.3], "r²SCAN-D4": [-31.1, -26.9, -24.1, -22.2], "CCSD(T)": [-29.5, -25.7, -23.1, -21.3], "range": [1.8, 1.4, 1.1, 1.0]}, "ωB97M-V_log10_chance_per_collision": [-20.5, -16.7, -14.3, -12.5], "ωB97M-V_limited_at_300_°C_by": "a saddle", "ωB97M-V_tunnelling_factor_at_the_highest_saddle": [1.0, 1.0, 1.0, 1.0]}, "run_times": ["search over shapes, conformers and spins, with the learned potential OrbMol-v2, 4 runs (2 to 6 atoms): 10 to 31 s each on 4 vCPUs (AMD EPYC, Intel Xeon).", "ωB97X-D3(BJ) relaxations and vibrations, and single points in four functionals, in PySCF, 3 runs (6 atoms): 126 to 275 s each on 8 vCPUs (Intel Xeon).", "search for forms with the ligands in other places, with the learned potential OrbMol-v2, 2 runs (6 atoms): 18 to 31 s each on 4 vCPUs (AMD EPYC, Intel Xeon).", "ωB97X-D3(BJ) relaxations and vibrations, and single points in four functionals, in PySCF, 3 runs (2 to 6 atoms): 8 to 171 s each on 4 vCPUs (AMD EPYC).", "search for a reaction's path, with the learned potential OrbMol-v2, 2 runs (8 atoms): 173 to 311 s each on 16 vCPUs (AMD EPYC).", "ωB97X-D3(BJ) saddle search and vibrations, and single points in four functionals, in PySCF (8 atoms): 794 s on 8 vCPUs (AMD EPYC).", "CCSD(T) in a triple-zeta basis, and MP2 in that and a quadruple-zeta one, in PySCF, 3 runs (6 to 8 atoms): 83 to 591 s each on 8 vCPUs (AMD EPYC, Intel Xeon).", "CCSD(T) in a triple-zeta basis, and MP2 in that and a quadruple-zeta one, in PySCF, 2 runs (2 atoms): 4 s each on 4 vCPUs (AMD EPYC)."]}